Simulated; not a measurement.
{"formula": "Y5Sn11", "space_group": "Immm", "property": "Bader charges", "method": {"name": "r²SCAN, with Bader's analysis of the density", "program": "our DFT code", "known_error": "In our tests on over 100 crystals, our DFT code's and VASP's mean charges of an element differed by 0.01 e in the median, and by about 0.3 e at most, in perchlorates, where our DFT code's match a calculation with all the electrons."}, "notes": ["Sites are numbered by element in the order of the structure's list, and are given only where an element's atoms differ by 0.05 e or more.", "A Bader charge is not an oxidation state: in a salt it's usually smaller, and in an alloy it also counts how the atoms share the space.", "Our own script averages the atoms' charges, and gives any maximum of the density on a bond between two like atoms of a non-metal or metalloid to those atoms.", "Electrons between the atoms, as in an electride, count as an atom's unless the density has a maximum there.", "The values leave out spin–orbit coupling."], "values": {"mean_charges_e": {"Y": 1.54, "Sn": -0.7}, "charges_of_unlike_sites_e": {"Y1": 1.48, "Y2": 1.56, "Y3": 1.55, "Sn1": -0.58, "Sn2": -1.04, "Sn3": -0.57, "Sn4": -0.49, "Sn5": -0.95, "Sn6": -0.5}, "mean_basin_volumes_Å3": {"Y": 17.2, "Sn": 30.2}}, "structure": {"cell": {"a": 4.359, "b": 4.421, "c": 43.426}, "sites": [["Y", "2a", 0, 0, 0], ["Y", "4i", 0, 0, 0.3843], ["Y", "4j", 0.5, 0, 0.3072], ["Sn", "2c", 0.5, 0.5, 0], ["Sn", "4i", 0, 0, 0.132], ["Sn", "4i", 0, 0, 0.2489], ["Sn", "4j", 0.5, 0, 0.0595], ["Sn", "4j", 0.5, 0, 0.1782], ["Sn", "4j", 0.5, 0, 0.4411]], "relaxed_in": "r²SCAN", "starting_structure": "a guess, made by putting other elements into another crystal's structure, and relaxing or resizing it with learned potentials"}, "ground_state": {"method": "r²SCAN", "program": "our DFT code", "energy_above_hull_meV_per_atom": 10, "magnetic_order": "none"}, "run_times": {"this_property": ["Our DFT code, r²SCAN single point with Bader charges (16 atoms, 240 k-points): 22 s on 16 vCPUs (AMD EPYC)."]}}